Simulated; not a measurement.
{"material": "Pm-3m HfIr₃(100) on I-42m Ag₂ZnSnS₄(001)", "family": "metals on semiconductors and insulators", "design": {"substrate": "Ag2ZnSnS4", "film": "HfIr3", "fit": 1}, "method": "One abrupt interface between two stoichiometric slabs in vacuum, at 0 K, with the film strained to the substrate. Indices are on the axes of each space group's standard setting. Each crystal was relaxed beforehand in r²SCAN+rVV10 in VASP. The learned potential PET-MAD ranked its faces and endings, and with D3 chose the arrangement, and but for magnetic metals and some other magnets set the film's thinning and inner displacements and each slab's far face, which DFT holds as they are. r²SCAN+rVV10 in our DFT code (PAW, 480 eV, dipole correction) relaxed up to 6 Å on each side of the interface, and the same atoms of each slab alone, for up to three pairs of endings. The values are those of the pair with the highest work of separation less the cost of its two cuts, which is the potential's less what the bare slabs gain in DFT. Band edges are those of the unstrained bulk crystals in HSE06, plus any spin–orbit shift from r²SCAN in VASP, lined up by the atoms' potentials in each slab's middle, and followed to the interface along any field there.", "check_against_measurements": {"summary": "The barriers were compared with published measurements on 249 pairs, whatever face was measured and with a pair's two barriers related by its measured gap, and were 0.45 eV off for electrons and 0.53 for holes (root mean square), with the largest misses on wide gaps. Their differences between two substrates under one metal beat predicting none, though for electrons only narrowly without the gaps of over 5 eV, but those between two metals on one substrate didn't: they were 0.44 eV off against 0.38, though 70% of those measured at 0.2 eV or more had the right sign. The works were compared with those of 62 pairs, mostly from liquid drops on ceramics or glass and then raised by 28% (the median by which the solid metals' calculated surface energies exceed their liquids' measured surface tensions), and were 0.76 J/m² too high on average, most of all on nitrides, SiC and diamond, and their differences were worse than predicting none (1.04 against 0.54 J/m²). The dipole is unchecked. Where two metals' barriers were calculated to differ by 0.65 eV or more, the measured difference was typically a third of that, so a ranking of metals is the calculation's, and may not hold in real contacts. The 25 electron barriers that were calculated at 0.6 eV or less, with 1.5 eV or more for holes, were 0.5 eV too low on average. About a fifth of the library was added after this comparison: most of its magnets, ordered alloys and semimetals, every crystal of over 24 atoms, and those with Pr, Nd or a noble gas. Eleven electron barriers with those metals, seven of them Cr's, were then 0.77 eV off, or 0.43 without Cr on BN, which was 2.2 eV too low. Three more were stopped unfinished.", "properties": {"electron barrier": {"bar": "missed, with an error in a change of substrate of 0.63 eV, against a bar of 0.40 and 1.31 for predicting no change", "least_change_taken_as_resolved": "0.65 eV"}, "hole barrier": {"bar": "missed, with an error in a change of substrate of 0.80 eV, against a bar of 0.40 and 1.71 for predicting no change", "least_change_taken_as_resolved": "0.8 eV"}}, "failed": {"a barrier's change between two metals on one substrate": "an error of 0.44 eV, against a bar of 0.40 and 0.38 for predicting no change", "work of separation": "an error in a change of 1.04 J/m², against a bar of 0.45 and 0.54 for predicting no change"}}, "warnings": ["Nothing tests how far the two crystals would react in time, or whether this interface could be grown. Other faces, endings or oxygen contents can give very different values."], "caution": "Some of these results are doubtful; see the notes after them.", "substrate": {"formula": "Ag2ZnSnS4", "space_group": "I-42m", "lattice_lengths_A": [5.451, 5.451, 12.152], "face": "(001)", "cells_in_the_ending": 1, "outer_planes_before_relaxing": "Ag, S₂ at 1.6 Å (the cut goes through a plane of Ag₂, and leaves it partly filled, with Ag)", "on_the_relaxed_bare_face": "each element's outermost atom lies at a depth of 0.0 Å for Ag, 0.4 Å for S, 1.8 Å for Zn and 1.9 Å for Sn", "hse06_gap_eV": 1.32, "r2scan_rvv10_gap_without_spin_orbit_coupling_eV": 0.64, "spin_orbit_coupling_included": true, "bare_ionisation_energy_eV": 5.62, "bare_electron_affinity_eV": 4.3}, "film": {"formula": "HfIr3", "space_group": "Pm-3m", "lattice_lengths_A": [3.926, 3.926, 3.926], "face": "(100)", "cells_in_the_ending": 1, "outer_planes_before_relaxing": "HfIr, Ir₂ at 2.0 Å", "on_the_relaxed_bare_face": "each element's outermost atom lies at a depth of 0.0 Å for Hf and 0.0 Å for Ir", "note": "The lattice lengths are the unstrained crystal's, and the bare levels the strained film's.", "bare_work_function_eV": 4.94}, "fit": "2 cells of HfIr₃(100) on 1 of Ag₂ZnSnS₄(001), with [01-1] along [100], in 29.7 Å² and 56 atoms; the film is strained by −1.8% and −1.8% in the plane and +1.6% along its normal", "values": {"electron_barrier_eV": -0.01, "hole_barrier_eV": 1.34, "work_of_separation_J_per_m2": 2.6, "shortest_distance_across_A": 2.35, "interface_dipole_eV": 0.65}, "standard_errors": {"work_of_separation_J_per_m2": 0.07, "electron_barrier_eV": 0.22, "hole_barrier_eV": 0.22, "interface_dipole_eV": 0.2, "shortest_distance_across_A": 0.01}, "definitions": {"electron_barrier_eV": "The substrate's conduction edge less the Fermi level.", "hole_barrier_eV": "The Fermi level less the substrate's valence edge.", "work_of_separation_J_per_m2": "The energy to part the interface into two relaxed slabs, with the film still strained.", "shortest_distance_across_A": "The shortest distance between an atom of the substrate and one of the film.", "interface_dipole_eV": "How far joining raises the film's levels against the substrate's, from where a common vacuum level puts them.", "standard_errors": "Rough allowances for tied endings, a field in a slab, charge in r²SCAN's bands or a semimetal's gap on the k-mesh. They aren't statistical, and leave out the method's own error."}, "search": ["the learned potential PET-MAD, with D3's dispersion, relaxed 32 placings of 2 pairs of endings, and has a work of separation of 2.51 J/m² for this one", "Ag₂ZnSnS₄ ends, before relaxing and in one cell of its face, in Ag, S₂ at 1.6 Å (the cut goes through a plane of Ag₂, and leaves it partly filled, with Ag)", "HfIr₃ ends, before relaxing and in one cell of its face, in HfIr, Ir₂ at 2.0 Å"], "other_endings": ["in the same DFT with HfIr₃ ending in Ir₂, HfIr at 2.0 Å, which ranks 0.15 J/m² behind: electron barrier 0.17 eV, hole barrier 1.16 eV, dipole +0.68 eV and work of separation 2.46 J/m², with a bare work function of 5.14 eV for HfIr₃ and Ir–S nearest across (its joined cell's furthest atom, of Ag, moved 2.26 Å; less sure, for charge in r²SCAN's own bands and a rearranged joined cell)", "another pair of endings ties with the first, in this ranking or in the potential's alone, so its values could have come first"], "bonding": "shortest distance across 2.35 Å (Ir–S, the film's atom first); contacts within 1.17 times their covalent radii and 0.7 Å of both atoms' shortest: Ir–S 10.1 per nm² at 2.35–2.48 Å, Hf–S 10.1 per nm² at 2.56–2.80 Å, Ir–Ag 3.4 per nm² at 2.70 Å, Hf–Ag 3.4 per nm² at 3.26 Å", "structure": {"cell_A": [[5.451, 0.0, 0.0], [0.0, 5.451, 0.0], [0.0, 0.0, 48.0]], "symbols": "Ag S S Zn Sn S S Ag Ag S S Zn Sn S S Ag Ag S S Zn Sn S S Ag Ag S S Zn Sn S S Ag Ir Ir Hf Ir Ir Ir Hf Ir Ir Ir Hf Ir Ir Ir Hf Ir Ir Ir Hf Ir Ir Ir Hf Ir", "substrate_atoms": 32, "positions_from_the_learned_potential_A": [[2.72, 0.0, 7.17], [1.13, 1.62, 7.58], [4.31, 3.84, 7.58], [2.72, 2.73, 8.97], [5.45, 0.0, 9.03], [4.03, 1.4, 10.42], [1.42, 4.07, 10.42], [0.0, 2.73, 12.06], [2.73, 0.0, 12.06], [4.12, 4.12, 13.7], [1.33, 1.33, 13.7], [0.0, 0.0, 15.1], [2.73, 2.73, 15.1], [1.33, 4.12, 16.5], [4.12, 1.33, 16.5], [2.73, 0.0, 18.14], [0.0, 2.73, 18.14], [1.4, 1.4, 19.77], [4.05, 4.05, 19.77], [2.73, 2.73, 21.17], [0.0, 0.0, 21.17], [4.05, 1.4, 22.57], [1.4, 4.05, 22.57], [0.0, 2.73, 24.21], [2.73, 0.0, 24.21], [4.07, 4.09, 25.93], [1.27, 1.25, 25.83], [4.9, 0.53, 26.96], [2.07, 3.16, 27.26], [1.38, 0.22, 29.42], [3.82, 1.74, 28.69], [5.09, 3.82, 28.45], [1.48, 0.31, 40.83], [4.21, 0.31, 40.83], [0.12, 1.67, 38.89], [0.12, 4.4, 38.93], [1.48, 0.31, 36.92], [4.21, 0.31, 36.92], [0.13, 1.67, 34.95], [0.12, 4.39, 34.9], [1.5, 0.33, 32.93], [4.21, 0.32, 32.92], [0.03, 1.78, 30.92], [0.16, 4.46, 31.03], [4.21, 3.03, 40.83], [1.48, 3.03, 40.83], [2.84, 4.4, 38.89], [2.84, 1.67, 38.93], [4.21, 3.04, 36.92], [1.48, 3.04, 36.92], [2.84, 4.4, 34.94], [2.85, 1.68, 34.93], [4.21, 3.02, 32.93], [1.49, 3.02, 32.91], [2.92, 4.31, 30.98], [2.79, 1.6, 30.91]], "relaxed_positions_A": [[2.72, 0.0, 7.17], [1.13, 1.62, 7.58], [4.31, 3.84, 7.58], [2.72, 2.73, 8.97], [5.45, 0.0, 9.03], [4.03, 1.4, 10.42], [1.42, 4.07, 10.42], [0.0, 2.73, 12.06], [2.73, 0.0, 12.06], [4.12, 4.12, 13.7], [1.33, 1.33, 13.7], [0.0, 0.0, 15.1], [2.73, 2.73, 15.1], [1.33, 4.12, 16.5], [4.12, 1.33, 16.5], [2.73, 0.0, 18.14], [0.0, 2.73, 18.14], [1.4, 1.4, 19.77], [4.05, 4.05, 19.77], [2.73, 2.73, 21.17], [0.0, 0.0, 21.17], [4.05, 1.4, 22.57], [1.4, 4.05, 22.57], [0.0, 2.73, 24.21], [2.73, 0.0, 24.21], [4.06, 4.08, 25.9], [1.26, 1.26, 25.83], [4.85, 0.54, 26.91], [2.06, 3.18, 27.27], [1.4, 0.21, 29.45], [3.83, 1.73, 28.66], [5.05, 3.87, 28.47], [1.5, 0.3, 40.87], [4.22, 0.3, 40.87], [0.13, 1.67, 38.93], [0.13, 4.39, 38.97], [1.5, 0.31, 36.97], [4.22, 0.31, 36.97], [0.14, 1.66, 34.97], [0.14, 4.39, 34.96], [1.51, 0.32, 32.95], [4.23, 0.32, 32.95], [0.02, 1.78, 30.93], [0.16, 4.45, 31.05], [4.22, 3.03, 40.87], [1.5, 3.03, 40.87], [2.86, 4.39, 38.93], [2.86, 1.67, 38.97], [4.22, 3.03, 36.97], [1.5, 3.03, 36.97], [2.86, 4.4, 34.97], [2.86, 1.67, 34.98], [4.21, 3.02, 32.95], [1.5, 3.02, 32.95], [2.93, 4.29, 31.01], [2.78, 1.59, 30.91]], "largest_force_eV_per_A": 0.017}, "notes_on_the_results": {"known_limit": "Against measurements of liquid metals on crystals with a gap, this method's works of separation did worse than predicting no change. They are those of ideal, clean faces, and can be many times the measured ones, above all on diamond, SiC and nitrides. Our DFT code often warns that a k-mesh, which is shifted off Γ, lacks the crystal's symmetry. For 107 bulk crystals with that warning, the HSE06 gaps were within 0.1 eV of VASP's. Its effect on the slabs is untested. ", "warnings": ["Ag₂ZnSnS₄'s bare levels, and so the dipole, are those of its partly filled plane, and may be far from a real surface's. So may the line-up, where the crystals hardly bond.", "The Fermi level has reached r²SCAN's own conduction band, whose carriers hold it back, so the barriers are less sure. The edges are read just behind the relaxed atoms.", "A negative barrier's size isn't reliable, since the edges were corrected after the charge had settled, and the k-mesh misses the band's extremum. It means that there is little or no barrier, and that the other is about the gap.", "The joined cell has rearranged, moving an atom of Ag in Ag₂ZnSnS₄ by 2.2 Å, and another search could end elsewhere.", "The crystals have begun to react or mix, and the values include that. These atoms have lost at least half of their shortest bonds to their own crystal, and are bonded to the other: 1 S of Ag₂ZnSnS₄ (from Sn to Ir)."]}, "run_times": ["structure search with the learned potential PET-MAD and D3 (56 atoms): 133 s on 16 vCPUs (Intel Xeon).", "r²SCAN+rVV10 potentials and edges of a bulk crystal in our DFT code (8 atoms): 5 s on 16 vCPUs (AMD EPYC).", "HSE06 band edges of a bulk crystal in our DFT code (8 atoms): 12 s on 16 vCPUs (AMD EPYC).", "r²SCAN+rVV10 relaxation of a slab in our DFT code, 5 runs (24 to 56 atoms): 19 to 212 s each on 16 vCPUs (AMD EPYC, Intel Xeon).", "r²SCAN+rVV10 single point of a slab in our DFT code, 5 runs (24 to 56 atoms): 22 to 156 s each on 16 vCPUs (AMD EPYC, Intel Xeon)."]}